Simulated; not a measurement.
{"series": "Adsorption of MeOH on the Cl-ended (100) faces of Si and Ge", "what_changes": "the share of Ge", "about": "These values are gathered from the members' own records, and the series may have further members that aren't given here. A pair of members is compared in the methods that have both. The methods disagree on it if two put it in opposite orders, each by more than any stated margin, and it's otherwise too close to tell if one is within that margin. Signs are counted likewise. A percentage is null where the mean size is within the margin. Agreement between methods doesn't show that they're right.", "quantities": [{"quantity": "adsorption energy, in eV", "methods_and_checks": ["Plane-wave PAW DFT, with one adsorbate in a periodic slab's cell. A learned potential proposed the poses, r²SCAN+rVV10 relaxed the best, and the other functionals took its lowest structure, which they relaxed again on metals and left as it was elsewhere, so another form may be lower in them. Each value is for the lowest structure found in which the adsorbate stays whole, counted from the clean slab and the free adsorbate, and is negative for binding. A member that reacted in every start, or in effect in its lowest structure, is missing. Reactions weren't searched for and no barrier was calculated, so a member with no remark on a lower product may be only metastable too. Members can also differ in their cell, as each one's coverage shows, and unlike surfaces in their slab's thickness and in how fully they're ended."], "members": [{"member": "Si(100)-(2×1), with one Cl on each dimer atom", "note": "0.8 per nm²; no bond to the surface; its class is unchecked against measurements", "r²SCAN+rVV10": -0.23, "rev-vdW-DF2": -0.18, "RPBE-D3": -0.19, "HSE06-D3": -0.19, "ωB97M-V": -0.21}, {"member": "Si₀.₅Ge₀.₅(100)-(2×1), with one Cl on each dimer atom", "note": "0.8 per nm²; hydrogen-bonded; its class is unchecked against measurements", "r²SCAN+rVV10": -0.34, "rev-vdW-DF2": -0.28, "RPBE-D3": -0.18, "HSE06-D3": -0.26, "ωB97M-V": -0.39}, {"member": "Ge(100)-(2×1), with one Cl on each dimer atom", "note": "0.8 per nm²; hydrogen-bonded; its class is unchecked against measurements", "r²SCAN+rVV10": -0.39, "rev-vdW-DF2": -0.32, "RPBE-D3": -0.24, "HSE06-D3": -0.3, "ωB97M-V": -0.44}], "agreement": {"margin": 0.05, "all methods": {"on_each_member's_sign": {"agree": 3, "disagree": 0}, "on_each_pair's_order": {"agree": 0, "disagree": 0, "too_close_to_tell": 3}}, "rev-vdW-DF2 against r²SCAN+rVV10": {"on_each_member's_sign": {"agree": 3, "disagree": 0}, "on_each_pair's_order": {"agree": 2, "disagree": 0, "too_close_to_tell": 1}, "mean_difference": 0.06, "mean_absolute_difference_as_percent_of_the_mean_size": 18.8, "mean_absolute_difference_in_changes_between_members_as_percent_of_their_mean_size": 12.5}, "RPBE-D3 against r²SCAN+rVV10": {"on_each_member's_sign": {"agree": 3, "disagree": 0}, "on_each_pair's_order": {"agree": 0, "disagree": 0, "too_close_to_tell": 3}, "mean_difference": 0.117, "mean_absolute_difference_as_percent_of_the_mean_size": 36.5, "mean_absolute_difference_in_changes_between_members_as_percent_of_their_mean_size": 75.0}, "HSE06-D3 against r²SCAN+rVV10": {"on_each_member's_sign": {"agree": 3, "disagree": 0}, "on_each_pair's_order": {"agree": 2, "disagree": 0, "too_close_to_tell": 1}, "mean_difference": 0.07, "mean_absolute_difference_as_percent_of_the_mean_size": 21.9, "mean_absolute_difference_in_changes_between_members_as_percent_of_their_mean_size": 31.3}, "ωB97M-V against r²SCAN+rVV10": {"on_each_member's_sign": {"agree": 3, "disagree": 0}, "on_each_pair's_order": {"agree": 2, "disagree": 0, "too_close_to_tell": 1}, "mean_difference": -0.0267, "mean_absolute_difference_as_percent_of_the_mean_size": 12.5, "mean_absolute_difference_in_changes_between_members_as_percent_of_their_mean_size": 43.8}}}]}